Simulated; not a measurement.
{"formula": "HfNbGe", "space_group": "Pnma", "property": "Bader charges", "method": {"name": "r²SCAN, with Bader's analysis of the density", "program": "our DFT code", "known_error": "In our tests on over 100 crystals, our DFT code's and VASP's mean charges of an element differed by 0.01 e in the median, and by about 0.3 e at most, in perchlorates, where our DFT code's match a calculation with all the electrons."}, "notes": ["A Bader charge is not an oxidation state: in a salt it's usually smaller, and in an alloy it also counts how the atoms share the space.", "Our own script averages the atoms' charges, and gives any maximum of the density on a bond between two like atoms of a non-metal or metalloid to those atoms.", "Electrons between the atoms, as in an electride, count as an atom's unless the density has a maximum there.", "The values leave out spin–orbit coupling."], "values": {"mean_charges_e": {"Hf": 1.34, "Nb": 0.31, "Ge": -1.65}, "mean_basin_volumes_Å3": {"Hf": 15.6, "Nb": 17.7, "Ge": 21.3}}, "structure": {"cell": {"a": 7.025, "b": 3.635, "c": 8.554}, "sites": [["Hf", "4c", 0.0491, 0.25, 0.1641], ["Nb", "4c", 0.1299, 0.25, 0.5579], ["Ge", "4c", 0.2483, 0.25, 0.8576]], "relaxed_in": "r²SCAN", "starting_structure": "a guess, made by putting other elements into another crystal's structure, and relaxing or resizing it with learned potentials"}, "ground_state": {"method": "r²SCAN", "program": "our DFT code", "energy_above_hull_meV_per_atom": 0, "magnetic_order": "none"}, "run_times": {"this_property": ["Our DFT code, r²SCAN single point with Bader charges (12 atoms, 400 k-points): 83 s on 4 vCPUs (AMD EPYC)."]}}